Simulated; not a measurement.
{"material": "P-3m1 CaMg₂As₂(10-11) on I4/m Ba₂CaWO₆(001)", "family": "junctions of semiconductors and insulators", "design": {"substrate": "Ba2CaWO6", "film": "CaMg2As2", "fit": 1}, "method": "One abrupt interface between two stoichiometric slabs in vacuum, at 0 K, with the film strained to the substrate. Indices are on the axes of each space group's standard setting. Each crystal was relaxed beforehand in r²SCAN+rVV10 in VASP. The learned potential PET-MAD ranked its faces and endings, and with D3 chose the arrangement, and but for magnetic metals and some other magnets set the film's thinning and inner displacements and each slab's far face, which DFT holds as they are. r²SCAN+rVV10 in our DFT code (PAW, 480 eV, dipole correction) relaxed up to 6 Å on each side of the interface, and the same atoms of each slab alone, for up to three pairs of endings. The values are those of the pair with the highest work of separation less the cost of its two cuts, which is the potential's less what the bare slabs gain in DFT. Band edges are those of the unstrained bulk crystals in HSE06, plus any spin–orbit shift from r²SCAN in VASP, lined up by the atoms' potentials in each slab's middle, and followed to the interface along any field there.", "check_against_measurements": {"summary": "The valence offsets were compared with published measurements on 103 pairs, whatever face was measured, and the conduction offsets on 40, many of them derived from measured gaps. They were 0.91 and 0.93 eV off (root mean square). Half of the valence offsets were within 0.38 eV, but 19 missed by over 1 eV, and the worst by 3.9 eV. Sorted afterwards, those with a face that is said to be made neutral by a partly filled plane, or with a warning of a field, did no better than predicting no change, and those with a gap of over 6 eV were about 1.2 eV off. The work and the dipole are unchecked. About a fifth of the library was added after this comparison: most of its magnets, ordered alloys and semimetals, every crystal of over 24 atoms, and those with Pr, Nd or a noble gas.", "properties": {"valence offset": {"bar": "missed, with a mean error in a change of 0.92 eV, against a bar of 0.35 and 1.76 for predicting no change", "least_change_taken_as_resolved": "0.95 eV"}, "conduction offset": {"bar": "missed, with a mean error in a change of 0.70 eV, against a bar of 0.35 and 1.42 for predicting no change", "least_change_taken_as_resolved": "0.95 eV"}}}, "known_limit": "Our DFT code often warns that a k-mesh, which is shifted off Γ, lacks the crystal's symmetry. For 107 bulk crystals with that warning, the HSE06 gaps were within 0.1 eV of VASP's. Its effect on the slabs is untested.", "warnings": ["Nothing tests how far the two crystals would react in time, or whether this interface could be grown. Other faces, endings or oxygen contents can give very different values."], "substrate": {"formula": "Ba2CaWO6", "space_group": "I4/m", "lattice_lengths_A": [5.925, 5.925, 8.382], "face": "(001)", "cells_in_the_ending": 1, "outer_planes_before_relaxing": "Ba₂O, O at 0.3 Å, CaWO₄ at 2.3 Å", "on_the_relaxed_bare_face": "each element's outermost atom lies at a depth of 0.0 Å for O, 0.3 Å for Ba, 2.2 Å for Ca and 2.3 Å for W", "hse06_gap_eV": 4.25, "r2scan_rvv10_gap_without_spin_orbit_coupling_eV": 3.27, "spin_orbit_coupling_included": true, "bare_ionisation_energy_eV": 5.27, "bare_electron_affinity_eV": 1.02}, "film": {"formula": "CaMg2As2", "space_group": "P-3m1", "lattice_lengths_A": [4.335, 4.335, 7.099], "face": "(10-11)", "cells_in_the_ending": 1, "outer_planes_before_relaxing": "Mg, CaAs at 0.9 Å, As at 1.3 Å, Mg at 2.0 Å", "on_the_relaxed_bare_face": "each element's outermost atom lies at a depth of 0.0 Å for Mg, 0.4 Å for As and 0.8 Å for Ca", "note": "The lattice lengths are the unstrained crystal's, and the bare levels the strained film's.", "hse06_gap_eV": 1.84, "r2scan_rvv10_gap_without_spin_orbit_coupling_eV": 1.64, "spin_orbit_coupling_included": true, "bare_ionisation_energy_eV": 4.05, "bare_electron_affinity_eV": 2.21}, "fit": "3 cells of CaMg₂As₂(10-11) on 3 of Ba₂CaWO₆(001), with [2-1-1-3] along [110], in 105.3 Å² and 240 atoms; the film is strained by +3.6% and −2.6% in the plane and −0.1% along its normal", "values": {"valence_offset_eV": 3.14, "conduction_offset_eV": 0.74, "work_of_separation_J_per_m2": 1.1, "shortest_distance_across_A": 1.95, "interface_dipole_eV": 1.93, "alignment": "staggered (type II), with the lower conduction edge in Ba₂CaWO₆ and the higher valence edge in CaMg₂As₂"}, "standard_errors": {}, "definitions": {"valence_offset_eV": "The film's valence edge less the substrate's.", "conduction_offset_eV": "The film's conduction edge less the substrate's.", "work_of_separation_J_per_m2": "The energy to part the interface into two relaxed slabs, with the film still strained.", "shortest_distance_across_A": "The shortest distance between an atom of the substrate and one of the film.", "interface_dipole_eV": "How far joining raises the film's levels against the substrate's, from where a common vacuum level puts them."}, "search": ["the learned potential PET-MAD, with D3's dispersion, relaxed 32 placings of 2 pairs of endings, and has a work of separation of 1.20 J/m² for this one", "Ba₂CaWO₆ ends, before relaxing and in one cell of its face, in Ba₂O, O at 0.3 Å, CaWO₄ at 2.3 Å", "CaMg₂As₂ ends, before relaxing and in one cell of its face, in Mg, CaAs at 0.9 Å, As at 1.3 Å, Mg at 2.0 Å"], "other_endings": ["in the same DFT with Ba₂CaWO₆ ending in CaWO₄, Ba₂O at 2.0 Å, O at 2.3 Å, which ranks 0.13 J/m² behind: valence offset +3.53 eV, conduction offset +1.13 eV, dipole +1.25 eV and work of separation 0.97 J/m², with a bare ionisation energy of 6.33 eV for Ba₂CaWO₆ and Mg–O nearest across (its joined cell's furthest atom, of O, moved 0.66 Å)"], "bonding": "shortest distance across 1.95 Å (Mg–O, the film's atom first); contacts within 1.17 times their covalent radii and 0.7 Å of both atoms' shortest: Mg–O 2.8 per nm² at 1.95–2.04 Å, Ca–O 0.9 per nm² at 2.30 Å, As–Ba 5.7 per nm² at 3.17–3.62 Å, Ca–Ba 1.9 per nm² at 4.00–4.07 Å", "structure": {"cell_A": [[5.925, 5.925, 0.0], [-11.85, 5.925, 0.0], [0.0, 0.0, 53.76]], "symbols": "Ca W O O O O O Ba Ba O Ca W O O O O O Ba Ba O Ca W O O O O O Ba Ba O Ca W O O O O O Ba Ba O Ca W O O O O O Ba Ba O Ca W O O O O O Ba Ba O Ca W O O O O O Ba Ba O Ca W O O O O O Ba Ba O Ca W O O O O O Ba Ba O Ca W O O O O O Ba Ba O Ca W O O O O O Ba Ba O Ca W O O O O O Ba Ba O Ca W O O O O O Ba Ba O Ca W O O O O O Ba Ba O Ca W O O O O O Ba Ba O Mg As Ca As Mg Mg As Ca As Mg Mg As Ca As Mg Mg As Ca As Mg Mg As Ca As Mg Mg As Ca As Mg Mg As Ca As Mg Mg As Ca As Mg Mg As Ca As Mg Mg As Ca As Mg Mg As Ca As Mg Mg As Ca As Mg Mg As Ca As Mg Mg As Ca As Mg Mg As Ca As Mg Mg As Ca As Mg Mg As Ca As Mg Mg As Ca As Mg", "substrate_atoms": 150, "positions_from_the_learned_potential_A": [[-2.96, 8.88, 7.22], [-5.92, 5.92, 7.6], [-4.58, 7.23, 7.39], [-7.26, 4.62, 7.4], [-1.3, 7.26, 7.4], [-4.61, 10.51, 7.4], [-5.92, 5.93, 9.41], [-2.96, 5.92, 9.38], [-5.92, 8.89, 9.38], [-2.96, 8.88, 9.57], [-5.92, 5.92, 11.61], [-2.96, 8.88, 11.5], [-7.48, 4.27, 11.52], [-4.37, 7.58, 11.53], [-4.27, 10.29, 11.53], [-1.66, 7.48, 11.53], [-2.96, 8.89, 13.45], [-5.92, 8.89, 13.63], [-2.96, 5.92, 13.63], [-5.92, 5.92, 13.8], [-2.96, 8.89, 15.72], [-5.92, 5.92, 15.72], [-4.53, 7.24, 15.72], [-7.32, 4.61, 15.72], [-1.32, 7.32, 15.72], [-4.61, 10.45, 15.72], [-5.92, 5.92, 17.64], [-2.96, 5.92, 17.82], [-5.92, 8.89, 17.82], [-2.96, 8.89, 17.99], [-5.92, 5.92, 19.91], [-2.96, 8.89, 19.91], [-7.49, 4.28, 19.91], [-4.36, 7.57, 19.91], [-4.28, 10.28, 19.91], [-1.64, 7.49, 19.91], [-2.96, 8.88, 21.85], [-5.94, 8.91, 21.97], [-2.92, 5.94, 21.96], [-5.86, 6.02, 22.23], [-2.92, 8.9, 24.16], [-5.92, 5.96, 24.11], [-4.57, 7.31, 24.28], [-7.26, 4.6, 24.06], [-1.33, 7.3, 24.08], [-4.61, 10.41, 24.05], [-6.07, 5.97, 26.16], [-2.83, 6.08, 26.09], [-5.91, 8.88, 26.01], [-2.59, 8.97, 26.53], [-8.88, 8.88, 7.22], [-11.85, 5.92, 7.6], [-10.51, 7.23, 7.39], [4.59, 4.62, 7.4], [-7.23, 7.26, 7.4], [1.31, 4.58, 7.4], [0.01, 0.01, 9.41], [-8.88, 5.92, 9.38], [0.0, 2.96, 9.38], [-8.89, 8.88, 9.57], [-5.92, 11.85, 11.61], [-8.89, 8.88, 11.5], [-7.48, 10.19, 11.52], [1.56, 1.65, 11.53], [1.65, 4.37, 11.53], [-7.58, 7.48, 11.53], [2.96, 2.96, 13.45], [0.0, 2.96, 13.63], [-8.89, 5.92, 13.63], [0.0, 0.0, 13.8], [2.96, 2.96, 15.72], [0.0, 0.0, 15.72], [-10.45, 7.24, 15.72], [4.53, 4.61, 15.72], [-7.24, 7.32, 15.72], [1.32, 4.53, 15.72], [0.0, 0.0, 17.64], [-8.89, 5.92, 17.82], [0.0, 2.96, 17.82], [2.96, 2.96, 17.99], [0.0, 0.0, 19.91], [2.96, 2.96, 19.91], [-7.49, 10.21, 19.91], [1.57, 1.64, 19.91], [1.64, 4.36, 19.91], [-7.57, 7.49, 19.91], [-8.9, 8.85, 21.83], [-0.0, 2.98, 21.93], [-8.92, 5.91, 21.94], [5.82, 5.83, 22.2], [2.89, 2.9, 24.12], [5.86, 5.87, 24.13], [-10.56, 7.21, 24.04], [4.49, 4.5, 24.14], [-7.28, 7.31, 24.13], [1.38, 4.57, 23.97], [-5.92, 11.63, 26.03], [-8.96, 5.85, 25.9], [-0.13, 3.01, 25.92], [2.57, 2.87, 26.39], [-2.96, 2.96, 7.22], [0.0, 5.92, 7.6], [1.34, 7.23, 7.39], [-1.34, 4.62, 7.4], [-1.3, 1.34, 7.4], [-4.61, 4.58, 7.4], [0.01, 5.93, 9.41], [2.97, 5.92, 9.38], [-5.92, 2.96, 9.38], [-2.96, 2.95, 9.57], [-0.0, 5.92, 11.61], [-2.96, 2.96, 11.5], [-1.56, 4.27, 11.52], [1.56, 7.58, 11.53], [-4.27, 4.37, 11.53], [-1.66, 1.55, 11.53], [-2.96, 2.96, 13.45], [-5.92, 2.96, 13.63], [2.96, 5.92, 13.63], [0.0, 5.92, 13.8], [-2.96, 2.96, 15.72], [0.0, 5.92, 15.72], [1.4, 7.24, 15.72], [-1.4, 4.61, 15.72], [-1.32, 1.4, 15.72], [-4.61, 4.53, 15.72], [0.0, 5.92, 17.64], [2.96, 5.92, 17.82], [-5.92, 2.96, 17.82], [-2.96, 2.96, 17.99], [0.0, 5.92, 19.91], [-2.96, 2.96, 19.91], [-1.57, 4.28, 19.91], [1.57, 7.57, 19.91], [-4.28, 4.36, 19.91], [-1.64, 1.57, 19.91], [-2.96, 2.98, 21.85], [0.02, 8.86, 21.95], [2.95, 5.93, 21.98], [0.07, 6.04, 22.14], [-2.95, 3.02, 24.17], [0.05, 5.96, 24.07], [1.4, 7.33, 24.1], [-1.32, 4.61, 23.96], [-1.41, 1.3, 24.2], [-4.58, 4.62, 24.17], [0.13, 5.9, 25.95], [2.95, 5.66, 26.12], [-5.86, 2.98, 26.01], [-2.75, 3.49, 26.4], [-0.28, 3.5, 46.54], [-1.65, 5.64, 46.14], [1.46, 6.52, 45.77], [-1.43, 1.39, 45.57], [-2.82, 3.48, 44.78], [-1.37, 5.97, 43.52], [1.22, 6.13, 42.81], [-1.63, 1.08, 42.51], [-2.52, 3.9, 42.2], [0.07, 4.05, 41.52], [1.48, 6.52, 40.19], [4.06, 6.67, 39.48], [-2.74, 3.58, 39.2], [0.33, 4.43, 38.92], [-1.04, 6.55, 38.2], [-1.6, 1.12, 36.88], [-2.97, 3.24, 36.16], [0.09, 4.1, 35.88], [-0.79, 6.93, 35.6], [1.79, 7.07, 34.89], [-2.71, 3.61, 33.56], [-0.13, 3.77, 32.85], [-1.09, 6.56, 32.51], [2.04, 7.47, 32.34], [-1.27, 1.66, 31.53], [0.17, 4.09, 30.19], [-1.35, 6.12, 29.33], [1.48, 7.03, 29.57], [-0.77, 1.98, 28.98], [-2.55, 3.7, 28.31], [-8.18, 7.45, 46.54], [2.3, 3.66, 46.14], [-6.44, 10.47, 45.77], [-9.33, 5.34, 45.57], [1.13, 1.5, 44.78], [2.58, 3.99, 43.52], [-6.68, 10.08, 42.81], [-9.53, 5.03, 42.51], [1.43, 1.93, 42.2], [-7.83, 8.0, 41.52], [-6.42, 10.47, 40.19], [-3.84, 10.62, 39.48], [1.21, 1.6, 39.2], [-7.57, 8.38, 38.92], [2.91, 4.58, 38.2], [-9.5, 5.07, 36.88], [0.98, 1.26, 36.16], [-7.81, 8.05, 35.88], [3.16, 4.95, 35.6], [-6.11, 11.02, 34.89], [1.24, 1.64, 33.56], [-8.0, 7.74, 32.9], [2.94, 4.63, 32.59], [-5.81, 11.4, 32.3], [-9.12, 5.64, 31.6], [-7.63, 8.16, 30.33], [2.86, 4.49, 29.62], [-5.89, 11.14, 29.33], [-8.81, 6.06, 29.06], [2.15, 2.46, 28.22], [-4.23, 5.47, 46.54], [-5.6, 7.61, 46.14], [-2.49, 8.49, 45.77], [-5.38, 3.37, 45.57], [-6.77, 5.45, 44.78], [-5.32, 7.94, 43.52], [-2.73, 8.11, 42.81], [-5.58, 3.05, 42.51], [-6.47, 5.88, 42.2], [-3.88, 6.03, 41.52], [-2.47, 8.49, 40.19], [0.11, 8.64, 39.48], [-6.69, 5.55, 39.2], [-3.62, 6.41, 38.92], [-4.99, 8.52, 38.2], [-5.55, 3.09, 36.88], [-6.92, 5.21, 36.16], [-3.86, 6.07, 35.88], [-4.74, 8.9, 35.6], [-2.16, 9.05, 34.89], [-6.66, 5.59, 33.56], [-4.09, 5.74, 32.86], [-4.9, 8.57, 32.54], [-1.93, 9.4, 32.31], [-5.32, 3.66, 31.64], [-3.82, 6.06, 30.22], [-5.19, 8.2, 29.35], [-2.38, 8.99, 28.77], [-5.07, 3.91, 29.08], [-6.24, 6.03, 28.15]], "relaxed_positions_A": [[-2.96, 8.88, 7.22], [-5.92, 5.92, 7.6], [-4.58, 7.23, 7.39], [-7.26, 4.62, 7.4], [-1.3, 7.26, 7.4], [-4.61, 10.51, 7.4], [-5.92, 5.93, 9.41], [-2.96, 5.92, 9.38], [-5.92, 8.89, 9.38], [-2.96, 8.88, 9.57], [-5.92, 5.92, 11.61], [-2.96, 8.88, 11.5], [-7.48, 4.27, 11.52], [-4.37, 7.58, 11.53], [-4.27, 10.29, 11.53], [-1.66, 7.48, 11.53], [-2.96, 8.89, 13.45], [-5.92, 8.89, 13.63], [-2.96, 5.92, 13.63], [-5.92, 5.92, 13.8], [-2.96, 8.89, 15.72], [-5.92, 5.92, 15.72], [-4.53, 7.24, 15.72], [-7.32, 4.61, 15.72], [-1.32, 7.32, 15.72], [-4.61, 10.45, 15.72], [-5.92, 5.92, 17.64], [-2.96, 5.92, 17.82], [-5.92, 8.89, 17.82], [-2.96, 8.89, 17.99], [-5.92, 5.92, 19.91], [-2.96, 8.89, 19.91], [-7.49, 4.28, 19.91], [-4.36, 7.57, 19.91], [-4.28, 10.28, 19.91], [-1.64, 7.49, 19.91], [-2.96, 8.88, 21.84], [-5.94, 8.91, 21.99], [-2.92, 5.94, 21.99], [-5.86, 6.03, 22.22], [-2.92, 8.9, 24.18], [-5.92, 5.96, 24.11], [-4.58, 7.33, 24.27], [-7.26, 4.6, 24.04], [-1.35, 7.28, 24.06], [-4.61, 10.42, 24.03], [-6.07, 5.97, 26.14], [-2.84, 6.1, 26.13], [-5.94, 8.87, 26.04], [-2.57, 8.99, 26.52], [-8.88, 8.88, 7.22], [-11.85, 5.92, 7.6], [-10.51, 7.23, 7.39], [4.59, 4.62, 7.4], [-7.23, 7.26, 7.4], [1.31, 4.58, 7.4], [0.01, 0.01, 9.41], [-8.88, 5.92, 9.38], [0.0, 2.96, 9.38], [-8.89, 8.88, 9.57], [-5.92, 11.85, 11.61], [-8.89, 8.88, 11.5], [-7.48, 10.19, 11.52], [1.56, 1.65, 11.53], [1.65, 4.37, 11.53], [-7.58, 7.48, 11.53], [2.96, 2.96, 13.45], [0.0, 2.96, 13.63], [-8.89, 5.92, 13.63], [0.0, 0.0, 13.8], [2.96, 2.96, 15.72], [0.0, 0.0, 15.72], [-10.45, 7.24, 15.72], [4.53, 4.61, 15.72], [-7.24, 7.32, 15.72], [1.32, 4.53, 15.72], [0.0, 0.0, 17.64], [-8.89, 5.92, 17.82], [0.0, 2.96, 17.82], [2.96, 2.96, 17.99], [0.0, 0.0, 19.91], [2.96, 2.96, 19.91], [-7.49, 10.21, 19.91], [1.57, 1.64, 19.91], [1.64, 4.36, 19.91], [-7.57, 7.49, 19.91], [-8.89, 8.85, 21.83], [-0.01, 2.98, 21.96], [-8.92, 5.91, 21.97], [5.81, 5.83, 22.18], [2.89, 2.9, 24.12], [5.85, 5.87, 24.11], [-10.57, 7.22, 24.0], [4.49, 4.5, 24.13], [-7.29, 7.3, 24.11], [1.39, 4.58, 23.95], [-5.91, 11.65, 26.0], [-8.97, 5.84, 25.91], [-0.13, 3.0, 25.93], [2.57, 2.86, 26.38], [-2.96, 2.96, 7.22], [0.0, 5.92, 7.6], [1.34, 7.23, 7.39], [-1.34, 4.62, 7.4], [-1.3, 1.34, 7.4], [-4.61, 4.58, 7.4], [0.01, 5.93, 9.41], [2.97, 5.92, 9.38], [-5.92, 2.96, 9.38], [-2.96, 2.95, 9.57], [-0.0, 5.92, 11.61], [-2.96, 2.96, 11.5], [-1.56, 4.27, 11.52], [1.56, 7.58, 11.53], [-4.27, 4.37, 11.53], [-1.66, 1.55, 11.53], [-2.96, 2.96, 13.45], [-5.92, 2.96, 13.63], [2.96, 5.92, 13.63], [0.0, 5.92, 13.8], [-2.96, 2.96, 15.72], [0.0, 5.92, 15.72], [1.4, 7.24, 15.72], [-1.4, 4.61, 15.72], [-1.32, 1.4, 15.72], [-4.61, 4.53, 15.72], [0.0, 5.92, 17.64], [2.96, 5.92, 17.82], [-5.92, 2.96, 17.82], [-2.96, 2.96, 17.99], [0.0, 5.92, 19.91], [-2.96, 2.96, 19.91], [-1.57, 4.28, 19.91], [1.57, 7.57, 19.91], [-4.28, 4.36, 19.91], [-1.64, 1.57, 19.91], [-2.96, 2.98, 21.84], [0.02, 8.86, 21.98], [2.95, 5.93, 22.0], [0.07, 6.05, 22.12], [-2.95, 3.02, 24.18], [0.04, 5.95, 24.06], [1.38, 7.34, 24.08], [-1.31, 4.6, 23.92], [-1.42, 1.3, 24.16], [-4.58, 4.63, 24.15], [0.12, 5.88, 25.93], [2.95, 5.65, 26.16], [-5.87, 2.98, 26.03], [-2.73, 3.5, 26.39], [-0.26, 3.51, 46.59], [-1.63, 5.65, 46.18], [1.48, 6.53, 45.81], [-1.42, 1.4, 45.62], [-2.8, 3.49, 44.82], [-1.36, 5.98, 43.56], [1.23, 6.15, 42.85], [-1.62, 1.09, 42.56], [-2.5, 3.91, 42.24], [0.08, 4.06, 41.57], [1.5, 6.53, 40.24], [4.08, 6.68, 39.52], [-2.73, 3.59, 39.24], [0.34, 4.44, 38.97], [-1.03, 6.56, 38.25], [-1.59, 1.13, 36.92], [-2.96, 3.25, 36.21], [0.11, 4.11, 35.93], [-0.77, 6.94, 35.65], [1.81, 7.09, 34.93], [-2.7, 3.63, 33.6], [-0.11, 3.77, 32.86], [-1.08, 6.57, 32.56], [2.06, 7.48, 32.38], [-1.26, 1.68, 31.56], [0.19, 4.08, 30.2], [-1.33, 6.12, 29.33], [1.52, 7.03, 29.63], [-0.75, 1.96, 28.98], [-2.53, 3.69, 28.32], [-8.16, 7.46, 46.59], [2.32, 3.68, 46.18], [-6.42, 10.48, 45.81], [-9.32, 5.35, 45.62], [1.15, 1.52, 44.82], [2.59, 4.01, 43.56], [-6.67, 10.1, 42.85], [-9.52, 5.04, 42.56], [1.45, 1.94, 42.24], [-7.82, 8.01, 41.57], [-6.4, 10.48, 40.24], [-3.82, 10.63, 39.52], [1.22, 1.61, 39.24], [-7.56, 8.39, 38.97], [2.92, 4.59, 38.25], [-9.49, 5.08, 36.92], [0.99, 1.28, 36.21], [-7.79, 8.06, 35.93], [3.18, 4.97, 35.65], [-6.09, 11.04, 34.93], [1.25, 1.65, 33.6], [-7.99, 7.75, 32.91], [2.95, 4.63, 32.62], [-5.79, 11.41, 32.35], [-9.1, 5.65, 31.64], [-7.63, 8.14, 30.34], [2.89, 4.48, 29.59], [-5.89, 11.12, 29.43], [-8.8, 6.05, 29.07], [2.13, 2.44, 28.23], [-4.21, 5.49, 46.59], [-5.58, 7.62, 46.18], [-2.47, 8.51, 45.81], [-5.37, 3.38, 45.62], [-6.75, 5.47, 44.82], [-5.31, 7.96, 43.56], [-2.72, 8.12, 42.85], [-5.57, 3.07, 42.56], [-6.45, 5.89, 42.24], [-3.87, 6.04, 41.57], [-2.45, 8.51, 40.24], [0.13, 8.65, 39.52], [-6.68, 5.56, 39.24], [-3.61, 6.42, 38.97], [-4.98, 8.54, 38.25], [-5.54, 3.1, 36.92], [-6.91, 5.23, 36.21], [-3.84, 6.09, 35.93], [-4.72, 8.92, 35.65], [-2.14, 9.06, 34.93], [-6.65, 5.6, 33.6], [-4.08, 5.74, 32.87], [-4.89, 8.58, 32.6], [-1.92, 9.41, 32.33], [-5.31, 3.67, 31.67], [-3.8, 6.05, 30.24], [-5.19, 8.19, 29.33], [-2.36, 9.0, 28.81], [-5.05, 3.89, 29.08], [-6.24, 6.02, 28.17]], "largest_force_eV_per_A": 0.013}, "run_times": ["structure search with the learned potential PET-MAD and D3 (240 atoms): 910 s on 16 vCPUs (AMD EPYC).", "r²SCAN+rVV10 potentials and edges of a bulk crystal in our DFT code, 2 runs (5 to 10 atoms): 8 to 16 s each on 16 vCPUs (AMD EPYC, Intel Xeon).", "HSE06 band edges of a bulk crystal in our DFT code, 2 runs (5 to 10 atoms): 8 to 11 s each on 16 vCPUs (AMD EPYC).", "r²SCAN+rVV10 relaxation of a slab in our DFT code, 5 runs (90 to 240 atoms): 87 to 3,747 s each on 16 vCPUs (AMD EPYC, Intel Xeon).", "r²SCAN+rVV10 single point of a slab in our DFT code, 5 runs (90 to 240 atoms): 84 to 946 s each on 16 vCPUs (AMD EPYC, Intel Xeon)."]}